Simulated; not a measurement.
{"series": "Ideal strengths of zinc-blende CuI", "what_changes": "the load", "about": "These values are gathered from the members' own records, and the series may have further members that aren't given here. A pair of members is compared in the methods that have both. The methods disagree on it if two put it in opposite orders, each by more than any stated margin, and it's otherwise too close to tell if one is within that margin. Signs are counted likewise. A percentage is null where the mean size is within the margin. Agreement between methods doesn't show that they're right.", "quantities": [{"quantity": "the peak stress, in GPa", "methods_and_checks": [{"for": ["tension along [1 0 0]", "tension along [1 1 0]", "tension along [1 1 1]"], "about": "The ideal strength is the first peak of the true stress against the engineering strain, along a path that keeps the cell's periodicity and the symmetry that the load leaves. It is an upper bound for a crystal with no defects, and real ones usually fail far below it. Each functional followed its own path in VASP 6.6.1 (a patched build), but any value of HSE06's is an estimate from a single point. On the cases calculated so far, the main method missed its check against published measurements, most of them taken from abstracts or at second hand: the limit in tension should be at least the strength of the best whiskers, nanowires and sheets, and was 2.4 times that at the median of 31 axes. But it was over 10% below in 5, mostly fcc metals along [1 1 0], whose measurements are themselves doubtful. Over all, the order was right in 84% of the pairs whose measurements differ by over 30%."}, {"for": ["shear on (1 1 1) along [-1 -1 2]", "shear on (1 1 1) along [1 -1 0]", "shear on (1 1 1) along [1 1 -2]"], "about": "The ideal strength is the first peak of the true stress against the engineering strain, along a path that keeps the cell's periodicity and the symmetry that the load leaves. It is an upper bound for a crystal with no defects, and real ones usually fail far below it. Each functional followed its own path in VASP 6.6.1 (a patched build), but any value of HSE06's is an estimate from a single point. On the cases calculated so far, the main method missed its check against published measurements, most of them taken from abstracts or at second hand: a crystal's lowest limit in shear differed from the stress at an indenter's first pop-in by 38% (1.9 GPa) at the median of 22 crystals, and was the higher in 12, and the order was right in 83% of the pairs whose measurements differ by over 30%."}], "members": [{"member": "tension along [1 0 0]", "note": "In r²SCAN the path becomes unstable at about 28.1% strain and 9.25 GPa, which is 62% of its highest stress, by a soft phonon at q = (0, 1, 0). Beyond that the crystal would leave this path. It may fail there, or turn into a less symmetric form that carries more, which wasn't followed. In r²SCAN there is no peak. The stress hadn't clearly fallen at a strain of 70.0%, where the path was ended. Its highest was 14.9 GPa. In RPBE there is no peak. The stress hadn't clearly fallen at a strain of 70.0%, where the path was ended. Its highest was 10.9 GPa.", "PBEsol": 16.0}, {"member": "tension along [1 1 0]", "note": "In r²SCAN the path becomes unstable at about 16.6% strain and 4.73 GPa, which is 97% of its highest stress, by a soft phonon at q = (0, 0, 1). Beyond that the crystal would leave this path. It may fail there, or turn into a less symmetric form that carries more, which wasn't followed.", "r2SCAN": 4.85, "PBEsol": 5.64, "RPBE": 3.36, "HSE06": 4.57}, {"member": "tension along [1 1 1]", "note": "The functionals peak at very different strains, so they may not fail in the same way.", "r2SCAN": 6.95, "PBEsol": 8.49, "RPBE": 3.27, "HSE06": 5.53}, {"member": "shear on (1 1 1) along [-1 -1 2]", "r2SCAN": 4.15, "PBEsol": 4.66, "RPBE": 2.64, "HSE06": 3.68}, {"member": "shear on (1 1 1) along [1 -1 0]", "note": "The peak is far out, so a distortion that the path forbids may well set in much earlier.", "r2SCAN": 2.68, "PBEsol": 2.78, "RPBE": 2.24, "HSE06": 2.54}, {"member": "shear on (1 1 1) along [1 1 -2]", "note": "The peak is far out, so a distortion that the path forbids may well set in much earlier.", "r2SCAN": 2.35, "PBEsol": 2.49, "RPBE": 2.0, "HSE06": 2.21}], "agreement": {"margin": 0.2, "all methods": {"on_each_member's_sign": {"agree": 5, "disagree": 0}, "on_each_pair's_order": {"agree": 9, "disagree": 0, "too_close_to_tell": 1}}, "r2SCAN against PBEsol": {"on_each_member's_sign": {"agree": 5, "disagree": 0}, "on_each_pair's_order": {"agree": 10, "disagree": 0}, "mean_difference": -0.616, "mean_absolute_difference_as_percent_of_the_mean_size": 12.8, "mean_absolute_difference_in_changes_between_members_as_percent_of_their_mean_size": 23.8}, "RPBE against PBEsol": {"on_each_member's_sign": {"agree": 5, "disagree": 0}, "on_each_pair's_order": {"agree": 9, "disagree": 0, "too_close_to_tell": 1}, "mean_difference": -2.11, "mean_absolute_difference_as_percent_of_the_mean_size": 43.8, "mean_absolute_difference_in_changes_between_members_as_percent_of_their_mean_size": 75.4}, "HSE06 against PBEsol": {"on_each_member's_sign": {"agree": 5, "disagree": 0}, "on_each_pair's_order": {"agree": 10, "disagree": 0}, "mean_difference": -1.11, "mean_absolute_difference_as_percent_of_the_mean_size": 23.0, "mean_absolute_difference_in_changes_between_members_as_percent_of_their_mean_size": 41.9}}}, {"quantity": "the strain at the peak, in per cent", "methods_and_checks": [{"for": ["tension along [1 0 0]", "tension along [1 1 0]", "tension along [1 1 1]"], "about": "The ideal strength is the first peak of the true stress against the engineering strain, along a path that keeps the cell's periodicity and the symmetry that the load leaves. It is an upper bound for a crystal with no defects, and real ones usually fail far below it. Each functional followed its own path in VASP 6.6.1 (a patched build), but any value of HSE06's is an estimate from a single point. On the cases calculated so far, the main method missed its check against published measurements, most of them taken from abstracts or at second hand: the limit in tension should be at least the strength of the best whiskers, nanowires and sheets, and was 2.4 times that at the median of 31 axes. But it was over 10% below in 5, mostly fcc metals along [1 1 0], whose measurements are themselves doubtful. Over all, the order was right in 84% of the pairs whose measurements differ by over 30%."}, {"for": ["shear on (1 1 1) along [-1 -1 2]", "shear on (1 1 1) along [1 -1 0]", "shear on (1 1 1) along [1 1 -2]"], "about": "The ideal strength is the first peak of the true stress against the engineering strain, along a path that keeps the cell's periodicity and the symmetry that the load leaves. It is an upper bound for a crystal with no defects, and real ones usually fail far below it. Each functional followed its own path in VASP 6.6.1 (a patched build), but any value of HSE06's is an estimate from a single point. On the cases calculated so far, the main method missed its check against published measurements, most of them taken from abstracts or at second hand: a crystal's lowest limit in shear differed from the stress at an indenter's first pop-in by 38% (1.9 GPa) at the median of 22 crystals, and was the higher in 12, and the order was right in 83% of the pairs whose measurements differ by over 30%."}], "members": [{"member": "tension along [1 0 0]", "note": "In r²SCAN the path becomes unstable at about 28.1% strain and 9.25 GPa, which is 62% of its highest stress, by a soft phonon at q = (0, 1, 0). Beyond that the crystal would leave this path. It may fail there, or turn into a less symmetric form that carries more, which wasn't followed. In r²SCAN there is no peak. The stress hadn't clearly fallen at a strain of 70.0%, where the path was ended. Its highest was 14.9 GPa. In RPBE there is no peak. The stress hadn't clearly fallen at a strain of 70.0%, where the path was ended. Its highest was 10.9 GPa.", "PBEsol": 60.0}, {"member": "tension along [1 1 0]", "note": "In r²SCAN the path becomes unstable at about 16.6% strain and 4.73 GPa, which is 97% of its highest stress, by a soft phonon at q = (0, 0, 1). Beyond that the crystal would leave this path. It may fail there, or turn into a less symmetric form that carries more, which wasn't followed.", "r2SCAN": 20.0, "PBEsol": 20.0, "RPBE": 15.0}, {"member": "tension along [1 1 1]", "note": "The functionals peak at very different strains, so they may not fail in the same way.", "r2SCAN": 13.8, "PBEsol": 15.6, "RPBE": 8.1}, {"member": "shear on (1 1 1) along [-1 -1 2]", "r2SCAN": 29.8, "PBEsol": 32.7, "RPBE": 23.4}, {"member": "shear on (1 1 1) along [1 -1 0]", "note": "The peak is far out, so a distortion that the path forbids may well set in much earlier.", "r2SCAN": 42.0, "PBEsol": 38.5, "RPBE": 29.8}, {"member": "shear on (1 1 1) along [1 1 -2]", "note": "The peak is far out, so a distortion that the path forbids may well set in much earlier.", "r2SCAN": 46.4, "PBEsol": 52.5, "RPBE": 36.8}], "agreement": {"margin": 2.0, "all methods": {"on_each_member's_sign": {"agree": 5, "disagree": 0}, "on_each_pair's_order": {"agree": 10, "disagree": 0}}, "r2SCAN against PBEsol": {"on_each_member's_sign": {"agree": 5, "disagree": 0}, "on_each_pair's_order": {"agree": 10, "disagree": 0}, "mean_difference": -1.46, "mean_absolute_difference_as_percent_of_the_mean_size": 9.0, "mean_absolute_difference_in_changes_between_members_as_percent_of_their_mean_size": 23.9}, "RPBE against PBEsol": {"on_each_member's_sign": {"agree": 5, "disagree": 0}, "on_each_pair's_order": {"agree": 10, "disagree": 0}, "mean_difference": -9.24, "mean_absolute_difference_as_percent_of_the_mean_size": 29.0, "mean_absolute_difference_in_changes_between_members_as_percent_of_their_mean_size": 25.1}}}]}